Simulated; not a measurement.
{"reaction": "Ir(EtCp)(CO) + N2O → IrO(EtCp)(CO) + N2", "what": "Oxidation in the gas: N2O gives its O to the metal.", "abbreviations": {"EtCp": "ethylcyclopentadienyl, C7H9"}, "about": "One reaction of two uncharged molecules in the gas. The first is a precursor for atomic layer or chemical vapour deposition, a fragment of one or the product of its earlier exchanges, and the other a co-reactant, etchant, by-product or radical that it may meet. Such reactions run where doses overlap, and are only analogues of those on a surface. The reaction was listed by rule, so the same pair may react faster in another way, and its molecules may never have been made. Each is taken as a monomer, though some, such as BH3 and many of Al's, dimerise. Formulas show which atoms are joined, and no multiple bonds.", "method": {"program": "PySCF 2.15.1, in Gaussian basis sets with density fitting. Elements beyond Kr have scalar-relativistic core potentials, and lighter ones no relativity.", "search": "The learned potential OrbMol-v2 searched each molecule's shapes, conformers and spins. It sought the path from random guesses with the bonds half made, and by drawing the free molecules together, and followed each saddle down on both sides. Isomers of one complex are taken to interconvert freely.", "structures": "The lowest few forms of each molecule and the lowest path's saddles were relaxed in ωB97X-D3(BJ), in def2-TZVP with def2-SVP on C and H. So were that path's intermediates, and the reactants' complex and the deepest one where the potential binds them by over 34 kJ/mol, in one whole spin. That functional also gave the harmonic vibrations (by finite differences), the dipoles, the Mayer bond orders and the Hirshfeld charges, whose free atoms are spherical, spin-restricted Hartree–Fock ones.", "energies": "Single points on those structures in def2-TZVPD, with no counterpoise correction. ωB97M-V is the main method, and each molecule has the spin that is lowest in it. Open shells are unrestricted, and so is a singlet saddle, pair's complex or molecule with a partly filled d shell, where ωB97X-D3(BJ) finds that lower. Those states were tested for stability only in that functional, from which the others start. The d⁰ molecules of Cr, Ru and Os were tested too, unless a doubt says otherwise, but are taken as open shells only where all four functionals prefer that by 8 kJ/mol or more, since exact exchange favours it. Other singlet molecules are restricted and untested. r²SCAN has no exact exchange, and usually puts barriers too low. Spin–orbit coupling is left out, but for the levels of free O, OH and halogen atoms, which are from separate first-order PBE0 runs in our DFT code.", "thermal_terms": "Ideal gases at 1 bar, of rigid rotors with unscaled harmonic vibrations, each in one conformer. The entropy of modes under about 100 cm⁻¹ is damped by Grimme's formula. All the methods share these terms.", "rates": "Transition-state theory from the free reactants over each saddle, with Eckart's tunnelling. That is in series with their meeting, as hard spheres 5 Å across, and with the products' parting, by detailed balance with such a meeting (or for a single product, with its falling apart at kT/h). They're forward rates, in the limit of high pressure, with any complex in a steady state. An error of 10 kJ/mol changes one eightfold at 300 °C. The shared entropies' error can be tenfold too, and isn't in the spread."}, "known_errors": ["Against measurements on small molecules, ωB97M-V missed three of our five marks. Its reaction enthalpies are off by 7 kJ/mol on average (8%) in 27 cases with no transition metal, which passed, and by 20 (24%) in 14 with one, which missed. Its 16 rates of abstraction are off threefold on average, which passed. Its 12 other rates are off twentyfold, and their changes between like cases by 106%, which missed. The worst are its only two of transition metals: Ti(NMe2)4 with NH3 is ten million times too slow, for no known reason, and Fe(CO)4 with H2, which changes spin, 20,000 times too fast. Its 20 activation energies are off by 7 kJ/mol (42%), which missed. In that order CCSD(T), which lacks that Ti case, is off by 6%, 16%, elevenfold, eightfold and 21%. Four more cases have no calculated rate. Nearly all the rates are of silanes and germanes, and none is of Mo, W, Ru, Rh or Ir, nor of an exchange between centres, a silylation, an addition to an oxo or a transfer of O.", "In 47 random cases with a rate, most of them small, a separate search from other random starts gave one over ten times higher in 1 (2%), by 300,000 times, and over ten times lower in 2.", "DFT refines only the potential's lowest saddle for a stage, unless that fails. "], "molecules": {"Ir(EtCp)(CO)": {"spin": "triplet", "other_spins_over_it_kJ_mol": {"singlet, as one determinant that mixes spins (⟨S²⟩ is 0.46 in ωB97M-V), so the pure spin's gap can be twice this": {"ωB97M-V": 6.8, "PW6B95-D3(BJ)": 3.1, "PBE0-D3(BJ)": 6.2, "r²SCAN-D4": 9.1}}, "charges_e": ["Ir +0.02"], "dipole_D": 3.22, "symmetry_number": 1}, "N2O": {"spin": "singlet", "reacting_bonds": ["N–O 1.18 Å, order 1.74"], "charges_e": ["N +0.22"], "dipole_D": 0.16, "symmetry_number": 1}, "IrO(EtCp)(CO)": {"spin": "singlet", "other_spins_over_it_kJ_mol": {"triplet": {"ωB97M-V": 35.6, "PW6B95-D3(BJ)": 34.0, "PBE0-D3(BJ)": 30.6, "r²SCAN-D4": 33.2}}, "reacting_bonds": ["Ir–O 1.78 Å, order 1.59"], "charges_e": ["Ir +0.23"], "dipole_D": 5.57, "symmetry_number": 1}, "N2": {"spin": "singlet", "dipole_D": 0.0, "symmetry_number": 2}}, "reaction_enthalpy_at_298_K_kJ_mol": {"ωB97M-V": -247.7, "PW6B95-D3(BJ)": -231.6, "PBE0-D3(BJ)": -209.7, "r²SCAN-D4": -219.3, "range": "38.0 kJ/mol, 17% of their mean size", "signs": "agree"}, "of_which_zero_point_kJ_mol": -4.0, "reaction_entropy_at_298_K_J_mol_K": -24.3, "ωB97M-V_reaction_free_energy_at_1_bar_kJ_mol": {"100 °C": -238.7, "200 °C": -236.5, "300 °C": -234.4, "400 °C": -232.3}, "paths": [{"whole_spin": "singlet", "tries": 744, "path": "The lowest that one search found. A lower one may exist.", "another_search": "Those tries were in two searches, and the other's path is 4.1 powers of ten slower at 300 °C in ωB97M-V.", "stages": [{"saddle_between": "the reactants' complex and an intermediate with both the old and the new bonds, by descents on the potential, whose saddle is like this one", "imaginary_mode_cm-1": "216i", "enthalpy_over_the_free_reactants_at_298_K_kJ_mol": {"ωB97M-V": -28.8, "PW6B95-D3(BJ)": -34.8, "PBE0-D3(BJ)": -33.8, "r²SCAN-D4": -41.2, "range": "12.4 kJ/mol, 36% of their mean size", "signs": "agree"}, "of_which_zero_point_kJ_mol": 1.4, "entropy_at_298_K_J_mol_K": -176.4, "parting": ["N–O 1.25 Å, order 1.18"], "forming": ["Ir–O 2.17 Å, order 0.33"], "other_bonds_between_the_two": ["Ir–N 3.29 Å, order 0.17", "Ir–N 2.36 Å, order 0.30"], "charge_on_the_first_reactants_atoms_e": 0.07, "structure_Å": "Ir 0.00 0.00 0.00; C -0.60 -1.75 -3.16; H -1.25 -0.91 -2.84; H -0.93 -2.65 -2.62; H -0.76 -1.93 -4.23; C 0.86 -1.43 -2.88; H 1.50 -2.25 -3.25; H 1.17 -0.53 -3.43; C 1.19 -1.22 -1.42; C 0.70 -1.99 -0.29; H 0.03 -2.85 -0.36; C 1.42 -1.58 0.90; H 1.30 -2.01 1.90; C 2.21 -0.48 0.54; H 2.81 0.12 1.23; C 2.07 -0.24 -0.88; H 2.60 0.52 -1.45; C -1.82 -0.25 0.19; O -2.95 -0.44 0.29; N -0.63 2.68 -1.79; N -0.42 2.18 -0.80; O -0.19 2.12 0.42"}, {"saddle_between": "an intermediate with both the old and the new bonds and the products' complex, by descents on the potential, whose saddle is like this one", "imaginary_mode_cm-1": "329i", "enthalpy_over_the_free_reactants_at_298_K_kJ_mol": {"ωB97M-V": -25.1, "PW6B95-D3(BJ)": -22.0, "PBE0-D3(BJ)": -18.0, "r²SCAN-D4": -37.5, "range": "19.5 kJ/mol, 76% of their mean size", "signs": "agree"}, "of_which_zero_point_kJ_mol": 1.2, "entropy_at_298_K_J_mol_K": -180.1, "parting": ["N–O 1.63 Å, order 0.52"], "forming": ["Ir–O 2.04 Å, order 0.87"], "other_bonds_between_the_two": ["Ir–N 1.97 Å, order 0.61"], "charge_on_the_first_reactants_atoms_e": 0.48, "structure_Å": "Ir 0.00 0.00 0.00; C 1.70 0.57 -3.53; H 0.70 1.00 -3.36; H 1.58 -0.35 -4.13; H 2.27 1.28 -4.14; C 2.42 0.29 -2.22; H 3.42 -0.13 -2.42; H 2.59 1.24 -1.67; C 1.68 -0.64 -1.30; C 0.53 -1.45 -1.60; H 0.00 -1.48 -2.56; C 0.16 -2.17 -0.43; H -0.67 -2.87 -0.34; C 1.12 -1.85 0.61; H 1.12 -2.25 1.62; C 2.05 -0.93 0.06; H 2.86 -0.45 0.61; C -1.44 0.09 1.20; O -2.30 0.09 1.95; N -1.02 2.40 -1.59; N -0.54 1.70 -0.85; O 0.52 1.94 0.37"}]}, {"whole_spin": "triplet", "tries": 840, "path": "The lowest found. A lower one may exist.", "stages": [{"saddle_between": "the reactants' complex and the products' complex, by descents on the potential, whose saddle is like this one", "imaginary_mode_cm-1": "342i", "enthalpy_over_the_free_reactants_at_298_K_kJ_mol": {"ωB97M-V": 40.5, "PW6B95-D3(BJ)": 46.2, "PBE0-D3(BJ)": 48.0, "r²SCAN-D4": 41.1, "range": "7.5 kJ/mol, 17% of their mean size", "signs": "agree"}, "of_which_zero_point_kJ_mol": -2.5, "entropy_at_298_K_J_mol_K": -162.4, "parting": ["N–O 1.30 Å, order 1.19"], "forming": ["Ir–O 2.37 Å, order 0.30"], "other_bonds_between_the_two": ["Ir–N 2.38 Å, order 0.33"], "charge_on_the_first_reactants_atoms_e": 0.38, "spin_on_them": 1.06, "structure_Å": "Ir 0.00 0.00 0.00; C -0.25 -1.66 -3.31; H -0.79 -0.73 -3.06; H -0.85 -2.52 -2.96; H -0.19 -1.73 -4.41; C 1.14 -1.65 -2.70; H 1.69 -2.56 -2.99; H 1.72 -0.80 -3.09; C 1.16 -1.56 -1.20; C 0.21 -2.13 -0.28; H -0.61 -2.79 -0.54; C 0.63 -1.79 1.08; H 0.15 -2.14 1.99; C 1.80 -1.00 0.99; H 2.34 -0.56 1.83; C 2.06 -0.77 -0.40; H 2.86 -0.15 -0.81; C -1.78 0.24 0.50; O -2.87 0.35 0.82; N 0.54 2.31 0.20; N 0.28 2.46 -0.93; O -0.13 1.57 -1.78"}], "lowest_complexes_found": [{"what": "the reactants' complex", "enthalpy_over_the_free_reactants_at_298_K_kJ_mol": {"ωB97M-V": -16.0, "PW6B95-D3(BJ)": -19.9, "PBE0-D3(BJ)": -26.8, "r²SCAN-D4": -31.6, "range": "15.6 kJ/mol, 66% of their mean size", "signs": "agree"}, "entropy_at_298_K_J_mol_K": -158.1, "parting": ["N–O 1.23 Å, order 1.55"], "forming": ["Ir–O 3.36 Å, order 0.07"], "other_bonds_between_the_two": ["Ir–N 2.05 Å, order 0.65"], "charge_on_the_first_reactants_atoms_e": 0.35, "spin_on_them": 1.07}]}], "rates": {"whole_spin": "singlet", "°C": [100, 200, 300, 400], "log10_rate_constant_cm3_per_molecule_and_s": {"ωB97M-V": [-12.4, -13.0, -13.3, -13.6], "PW6B95-D3(BJ)": [-12.8, -13.2, -13.5, -13.7], "PBE0-D3(BJ)": [-13.3, -13.7, -13.9, -14.0], "r²SCAN-D4": [-10.7, -11.6, -12.2, -12.6], "range": [2.6, 2.1, 1.7, 1.4]}, "ωB97M-V_log10_chance_per_collision": [-3.0, -3.6, -4.0, -4.3], "ωB97M-V_limited_at_300_°C_by": "a saddle", "ωB97M-V_tunnelling_factor_at_the_highest_saddle": [1.0, 1.0, 1.0, 1.0]}, "doubts": ["An open 5d shell has strong spin–orbit coupling, which is left out, and can move these energies by tens of kJ/mol.", "N2O's saddles are easily missed. In 49 such reactions of carbonyls, half as many tries again raised three rates (6%) by two to six powers of ten, so a far faster path may exist.", "Some of these results are doubtful; see the notes after them."], "notes_on_the_results": {"doubts": ["The rate is the singlet path's, which the reactants in their lowest spins can reach only by a change of spin. That crossing wasn't calculated, and can make it far slower.", "The triplet path, which the reactants enter with no crossing, gives a log10 rate constant of -18.4 at 300 °C in ωB97M-V, which is what would remain if they never crossed on the way in.", "Its highest saddle lies below the free reactants in electronic energy, where transition-state theory overstates the rate. No barrier was sought on the way into the complex before it."]}, "run_times": ["search over shapes, conformers and spins, with the learned potential OrbMol-v2, 4 runs (2 to 20 atoms): 12 to 258 s each on 4 vCPUs (AMD EPYC, Intel Xeon).", "ωB97X-D3(BJ) relaxations and vibrations, and single points in four functionals, in PySCF (19 atoms): 2,675 s on 16 vCPUs (AMD EPYC).", "ωB97X-D3(BJ) relaxations and vibrations, and single points in four functionals, in PySCF, 2 runs (2 to 3 atoms): 9 to 39 s each on 4 vCPUs (AMD EPYC).", "ωB97X-D3(BJ) relaxations and vibrations, and single points in four functionals, in PySCF (20 atoms): 7,052 s on 8 vCPUs (AMD EPYC).", "search for a reaction's path, with the learned potential OrbMol-v2, 6 runs (22 atoms): 1,169 to 3,199 s each on 16 vCPUs (AMD EPYC, Intel Xeon).", "ωB97X-D3(BJ) saddle search and vibrations, and single points in four functionals, in PySCF, 4 runs (22 atoms): 1,846 to 8,427 s each on 16 vCPUs (AMD EPYC).", "ωB97X-D3(BJ) relaxation of a complex, its vibrations, and single points in four functionals, in PySCF (22 atoms): 4,162 s on 16 vCPUs (AMD EPYC)."]}